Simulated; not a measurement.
{"series": "Adsorption of AlMe2Cl on layered materials", "what_changes": "the material", "about": "These values are gathered from the members' own records, and the series may have further members that aren't given here. A pair of members is compared in the methods that have both. The methods disagree on it if two put it in opposite orders, each by more than any stated margin, and it's otherwise too close to tell if one is within that margin. Signs are counted likewise. A percentage is null where the mean size is within the margin. Agreement between methods doesn't show that they're right.", "quantities": [{"quantity": "adsorption energy, in eV", "methods_and_checks": ["Plane-wave PAW DFT, with one adsorbate in a periodic slab's cell. A learned potential proposed the poses, r²SCAN+rVV10 relaxed the best, and the other functionals took its lowest structure, which they relaxed again on metals and left as it was elsewhere, so another form may be lower in them. Each value is for the lowest structure found in which the adsorbate stays whole, counted from the clean slab and the free adsorbate, and is negative for binding. A member that reacted in every start, or in effect in its lowest structure, is missing. Reactions weren't searched for and no barrier was calculated, so a member with no remark on a lower product may be only metastable too. Members can also differ in their cell, as each one's coverage shows, and unlike surfaces in their slab's thickness and in how fully they're ended."], "members": [{"member": "a free sheet of graphene", "note": "0.8 per nm²; no bond to the surface; counted from the monomer, though its vapour can be largely dimers; its class is unchecked against measurements", "r²SCAN+rVV10": -0.5, "rev-vdW-DF2": -0.48, "RPBE-D3": -0.48}, {"member": "graphite(0001)", "note": "0.8 per nm²; no bond to the surface; counted from the monomer, though its vapour can be largely dimers; its class is unchecked against measurements", "r²SCAN+rVV10": -0.56, "rev-vdW-DF2": -0.52, "RPBE-D3": -0.51}, {"member": "a free monolayer of h-BN", "note": "0.7 per nm²; Al partly bonded to the surface's N at 2.35 Å; counted from the monomer, though its vapour can be largely dimers; its class is unchecked against measurements", "r²SCAN+rVV10": -0.61, "rev-vdW-DF2": -0.52, "RPBE-D3": -0.49, "HSE06-D3": -0.62, "ωB97M-V": -0.7}, {"member": "a free monolayer of MoS₂", "note": "0.7 per nm²; Al partly bonded to the surface's S at 2.73 Å; counted from the monomer, though its vapour can be largely dimers; its class is unchecked against measurements", "r²SCAN+rVV10": -0.57, "rev-vdW-DF2": -0.54, "RPBE-D3": -0.62, "HSE06-D3": -0.84, "ωB97M-V": -0.64}, {"member": "a free monolayer of MoSe₂", "note": "0.7 per nm²; Al partly bonded to the surface's Se at 2.86 Å; counted from the monomer, though its vapour can be largely dimers; its class is unchecked against measurements", "r²SCAN+rVV10": -0.58, "rev-vdW-DF2": -0.53, "RPBE-D3": -0.66, "HSE06-D3": -0.88, "ωB97M-V": -0.66}, {"member": "a free monolayer of WS₂", "note": "0.7 per nm²; Al partly bonded to the surface's S at 2.80 Å; counted from the monomer, though its vapour can be largely dimers; its class is unchecked against measurements", "r²SCAN+rVV10": -0.55, "rev-vdW-DF2": -0.53, "RPBE-D3": -0.63, "HSE06-D3": -0.86, "ωB97M-V": -0.63}, {"member": "a free monolayer of WSe₂", "note": "0.7 per nm²; Al partly bonded to the surface's Se at 2.90 Å; counted from the monomer, though its vapour can be largely dimers; its class is unchecked against measurements", "r²SCAN+rVV10": -0.57, "rev-vdW-DF2": -0.52, "RPBE-D3": -0.67, "HSE06-D3": -0.9, "ωB97M-V": -0.65}], "agreement": {"margin": 0.05, "all methods": {"on_each_member's_sign": {"agree": 7, "disagree": 0}, "on_each_pair's_order": {"agree": 1, "disagree": 2, "too_close_to_tell": 18}}, "rev-vdW-DF2 against r²SCAN+rVV10": {"on_each_member's_sign": {"agree": 7, "disagree": 0}, "on_each_pair's_order": {"agree": 1, "disagree": 0, "too_close_to_tell": 20}, "mean_difference": 0.0429, "mean_absolute_difference_as_percent_of_the_mean_size": 7.6, "mean_absolute_difference_in_changes_between_members_as_percent_of_their_mean_size": null}, "RPBE-D3 against r²SCAN+rVV10": {"on_each_member's_sign": {"agree": 7, "disagree": 0}, "on_each_pair's_order": {"agree": 3, "disagree": 1, "too_close_to_tell": 17}, "mean_difference": -0.0171, "mean_absolute_difference_as_percent_of_the_mean_size": 12.7, "mean_absolute_difference_in_changes_between_members_as_percent_of_their_mean_size": null}, "HSE06-D3 against r²SCAN+rVV10": {"on_each_member's_sign": {"agree": 5, "disagree": 0}, "on_each_pair's_order": {"agree": 0, "disagree": 1, "too_close_to_tell": 9}, "mean_difference": -0.244, "mean_absolute_difference_as_percent_of_the_mean_size": 42.4, "mean_absolute_difference_in_changes_between_members_as_percent_of_their_mean_size": null}, "ωB97M-V against r²SCAN+rVV10": {"on_each_member's_sign": {"agree": 5, "disagree": 0}, "on_each_pair's_order": {"agree": 1, "disagree": 0, "too_close_to_tell": 9}, "mean_difference": -0.08, "mean_absolute_difference_as_percent_of_the_mean_size": 13.9, "mean_absolute_difference_in_changes_between_members_as_percent_of_their_mean_size": null}}}]}